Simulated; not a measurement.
{"title": "Ordered monolayers of R–COOH (R = 11-hydroxyundecyl) on bare anatase TiO₂(101)", "method": "Plane-wave PAW DFT in VASP 6.6.1, at 0 K with no vibrations. rev-vdW-DF2 relaxed the structures, and r²SCAN+rVV10, optB88-vdW and BEEF-vdW are single points on those. The three vdW-DFs use VASP's recommended PAW datasets at 500 eV, and r²SCAN+rVV10 harder ones at 600 eV. The single points have real-space projectors, a dipole correction and on a metal a finer mesh of k-points than the relaxations. Smearing is Gaussian, of 0.15 eV on a metal and otherwise 0.03, and energies are extrapolated to none. At each density, rigid molecules with extended chains were packed from random starts, the learned potential PET-MAD-S with D3 relaxed and varied the best of those, and DFT relaxed the lowest few. The free molecule is the lowest of up to four conformers, with its chain extended. A second search on the potential began from the lowest arrangements of the heads and their protons that it had found with ethyl tails.", "known_errors": "This kind of calculation missed our marks against measured monolayers, each of which was compared at its measured density, or else at the one with the lowest energy per molecule. For 33 layers the change of work function was off by 0.5 to 0.6 eV (69 to 87%, by the functional), mostly too negative, which is about as poor as guessing one value. Only 8 of those were measured from a clean face, and there rev-vdW-DF2 was off by 0.4 eV (56%). The tilts of 22 were off by 23° (109%), mostly too large. The thicknesses of 13 were off by 18%, and the densities of 18 by 19%, both mostly too small. The energies are unchecked. A second, harder search of 55 random layers found a packing over 0.1 eV lower for 3 of them, by up to 0.3 eV (16%). It moved their changes of work function, which depend strongly on the packing, by about 0.14 eV (12%) on average, and by up to 1.6 eV. Finer k-points moved 16 layers' energies by at most 0.02 eV (0.3% on average). The layer is a perfect crystal with at most three molecules in its cell, on a flat face. So small a cell can space the heads unevenly, which overstates a layer's crowding. A real layer has disordered chains, domains and pinholes, and may rebuild the face, as thiolates do on Cu, Ag and Au by binding adatoms. The search started from the stated form of the head, with acidic protons free to move, so another form may be lower. No barrier to forming the layer, or to its falling apart, was calculated. The energies leave out the entropy that a gas loses on binding, and any solvent, so they don't by themselves say which density forms. ", "face": {"name": "bare anatase TiO₂(101)", "made": "The slab was cut from the bulk crystal, with 4 corrugated layers, of which the lowest is held. Its back is bare and relaxed. It keeps the lattice constants of r²SCAN+rVV10, and was relaxed again in each layer's own cell."}, "molecule": {"formula": "C₁₂H₂₄O₃", "smiles": "OC(=O)CCCCCCCCCCCO", "R": "11-hydroxyundecyl"}, "equation": "R–COOH → RCOO* + H*", "notation": "* marks what is on the face, and a negative energy is downhill from the clean face and the gas. The H* is on one of the face's anions. A tilt is from the face's normal, and the thickness runs from the clean face's highest atom to each molecule's highest, both other than H, and is averaged over the cell's molecules. The change of work function is that of the vacuum level over the face, against that under the slab. It leaves out band bending.", "layers": [{"molecules_per_nm²": 5.17, "area_per_molecule_Å²": 19.3, "molecules_in_the_cell": 2, "k_points": "3×3", "energy_of_the_equation_per_molecule_eV": {"rev-vdW-DF2": -2.19, "r²SCAN+rVV10": -2.36, "optB88-vdW": -2.73, "BEEF-vdW": -1.49}, "energy_per_area_in_rev-vdW-DF2_eV_per_nm²": -11.3, "change_of_work_function_eV": {"rev-vdW-DF2": -0.11, "r²SCAN+rVV10": -0.06, "optB88-vdW": -0.09, "BEEF-vdW": 0.0}, "tilt_of_each_tail_degrees": [30, 31], "thickness_Å": 15.5, "gauche_bonds_within_the_cell's_tails": 0, "each_molecule's_bonds_to_the_face_Å": ["O–Ti 1.92", "O–Ti 1.92"], "packings_relaxed_with_the_potential": 480, "DFT's_other_packings_above_it_eV_per_molecule": [0.03, 0.11]}, {"molecules_per_nm²": 3.45, "area_per_molecule_Å²": 29.0, "molecules_in_the_cell": 2, "k_points": "2×2", "energy_of_the_equation_per_molecule_eV": {"rev-vdW-DF2": -2.16, "r²SCAN+rVV10": -2.31, "optB88-vdW": -2.66, "BEEF-vdW": -1.74}, "energy_per_area_in_rev-vdW-DF2_eV_per_nm²": -7.4, "change_of_work_function_eV": {"rev-vdW-DF2": -2.17, "r²SCAN+rVV10": -2.16, "optB88-vdW": -2.16, "BEEF-vdW": -2.06}, "tilt_of_each_tail_degrees": [50, 51], "thickness_Å": 11.2, "gauche_bonds_within_the_cell's_tails": 0, "each_molecule's_bonds_to_the_face_Å": ["O–Ti 2.02", "O–Ti 2.02, O–Ti 2.08"], "packings_relaxed_with_the_potential": 476, "DFT's_other_packings_above_it_eV_per_molecule": [0.02, 0.08]}, {"molecules_per_nm²": 2.58, "area_per_molecule_Å²": 38.7, "molecules_in_the_cell": 1, "k_points": "3×3", "energy_of_the_equation_per_molecule_eV": {"rev-vdW-DF2": -2.19, "r²SCAN+rVV10": -2.41, "optB88-vdW": -2.72, "BEEF-vdW": -1.7}, "energy_per_area_in_rev-vdW-DF2_eV_per_nm²": -5.7, "change_of_work_function_eV": {"rev-vdW-DF2": -1.26, "r²SCAN+rVV10": -1.26, "optB88-vdW": -1.26, "BEEF-vdW": -1.19}, "tilt_of_each_tail_degrees": [64], "thickness_Å": 8.4, "gauche_bonds_within_the_cell's_tails": 0, "each_molecule's_bonds_to_the_face_Å": ["O–Ti 2.06, O–Ti 2.08"], "packings_relaxed_with_the_potential": 240, "DFT's_other_packings_above_it_eV_per_molecule": [0.09, 0.09, 0.24]}], "between_the_densities": {"molecules_per_nm²_with_the_lowest_energy_per_molecule": {"rev-vdW-DF2": 5.17, "r²SCAN+rVV10": 2.58, "optB88-vdW": 5.17, "BEEF-vdW": 3.45}, "one_density_is_within_0.05_eV_of_the_lowest_in_every_method": true, "energy_of_each_added_molecule_eV": {"from 2.58 to 3.45 per nm²": {"rev-vdW-DF2": -2.0, "r²SCAN+rVV10": -2.0, "optB88-vdW": -2.5, "BEEF-vdW": -1.9}, "from 3.45 to 5.17 per nm²": {"rev-vdW-DF2": -2.3, "r²SCAN+rVV10": -2.5, "optB88-vdW": -2.9, "BEEF-vdW": -1.0}}, "note": "An added molecule's energy is a small difference between two layers, which magnifies their errors several times."}, "structure_of_one_layer": {"molecules_per_nm²": 5.17, "cell_Å": [[1.888, 5.124, 0.0], [-7.55, 0.0, 0.0], [0.0, 0.0, 48.0]], "atoms_Å": ["O -3.78 1.53 1.00 held", "Ti -3.78 3.12 1.88 held", "O -5.66 3.63 1.66 held", "O -3.78 5.08 2.40 held", "Ti -3.78 0.34 2.41 held", "O -3.78 2.17 3.38 held", "O -5.66 5.04 4.49", "Ti -0.00 1.65 5.32", "O -5.66 2.07 5.40", "O -0.00 3.57 5.99", "Ti -5.66 3.93 6.09", "O -0.01 0.64 6.89", "O -5.66 3.57 8.06", "Ti -0.01 0.26 8.81", "O -5.67 0.66 8.94", "O -0.00 2.13 9.58", "Ti -5.66 2.50 9.70", "O -5.69 4.35 10.41", "O -5.65 2.20 11.65", "Ti -5.68 4.05 12.32", "O -0.02 4.45 12.41", "O -0.02 0.75 13.18", "Ti -5.71 1.14 13.31", "O -5.74 2.98 13.99", "O -0.00 1.53 1.00 held", "Ti -0.00 3.12 1.88 held", "O -1.89 3.63 1.66 held", "O -0.00 5.08 2.40 held", "Ti -0.00 0.34 2.41 held", "O -0.00 2.17 3.38 held", "O -1.89 5.04 4.49", "Ti -3.78 1.65 5.32", "O -1.89 2.07 5.40", "O -3.78 3.57 5.99", "Ti -1.89 3.93 6.09", "O -3.78 0.64 6.89", "O -1.89 3.57 8.06", "Ti -3.78 0.26 8.81", "O -1.89 0.66 8.94", "O -3.78 2.12 9.57", "Ti -1.89 2.50 9.70", "O -1.91 4.35 10.41", "O -1.87 2.20 11.66", "Ti -1.91 4.05 12.32", "O -3.80 4.46 12.40", "O -3.79 0.74 13.19", "Ti -1.93 1.14 13.32", "O -1.97 2.98 13.99", "O 0.03 5.59 15.12", "C 0.80 5.29 16.14", "O 1.31 4.16 16.28", "C 1.03 6.43 17.11", "C 1.55 6.04 18.50", "C 1.84 7.29 19.33", "C 2.29 7.01 20.76", "C 2.60 8.29 21.55", "C 3.02 8.05 23.00", "C 3.34 9.34 23.75", "C 3.74 9.12 25.21", "C 4.06 10.42 25.97", "C 4.50 10.19 27.42", "C 4.87 11.49 28.12", "O 5.56 11.28 29.37", "H 1.75 7.10 16.60", "H 0.11 7.03 17.18", "H 2.45 5.42 18.40", "H 0.80 5.41 19.01", "H 0.94 7.93 19.36", "H 2.61 7.90 18.81", "H 3.19 6.36 20.75", "H 1.51 6.43 21.29", "H 1.71 8.95 21.53", "H 3.40 8.85 21.02", "H 3.91 7.39 23.02", "H 2.22 7.50 23.53", "H 2.46 10.01 23.72", "H 4.14 9.89 23.23", "H 4.62 8.46 25.25", "H 2.93 8.58 25.74", "H 4.85 10.96 25.43", "H 3.17 11.08 25.94", "H 5.38 9.52 27.43", "H 3.70 9.68 27.99", "H 5.58 12.07 27.50", "H 3.98 12.12 28.29", "H 4.92 10.95 30.03", "O -2.47 4.16 16.27", "C -2.99 5.28 16.12", "O -3.76 5.57 15.10", "C -2.76 6.42 17.08", "C -2.23 6.03 18.46", "C -1.94 7.29 19.29", "C -1.49 7.01 20.72", "C -1.18 8.29 21.49", "C -0.75 8.06 22.94", "C -0.43 9.36 23.67", "C -0.01 9.17 25.13", "C 0.31 10.48 25.83", "C 0.68 10.32 27.30", "C 0.95 11.66 27.99", "O 1.10 11.54 29.40", "H -2.04 7.09 16.57", "H -3.68 7.02 17.16", "H -1.33 5.41 18.37", "H -2.98 5.41 18.99", "H -2.85 7.92 19.32", "H -1.18 7.90 18.77", "H -0.59 6.36 20.71", "H -2.27 6.43 21.25", "H -2.07 8.95 21.47", "H -0.39 8.85 20.96", "H 0.13 7.40 22.96", "H -1.55 7.52 23.48", "H -1.31 10.03 23.63", "H 0.37 9.90 23.13", "H 0.87 8.50 25.17", "H -0.81 8.64 25.67", "H 1.12 11.01 25.29", "H -0.58 11.15 25.76", "H 1.57 9.67 27.41", "H -0.13 9.81 27.85", "H 1.89 12.11 27.61", "H 0.14 12.37 27.74", "H 0.21 11.35 29.76", "H -2.20 3.38 14.90", "H -5.97 3.38 14.90"]}, "run_times": ["rev-vdW-DF2 relaxation of a molecule in VASP, with the learned potential PET-MAD-S choosing the steps, 3 runs (39 atoms): 444 to 536 s each on 32 vCPUs (AMD EPYC).", "single points of a molecule in VASP, in rev-vdW-DF2, optB88-vdW, BEEF-vdW (39 atoms): 585 s on 32 vCPUs (AMD EPYC).", "single points of a molecule in VASP, in r²SCAN+rVV10 (39 atoms): 527 s on 32 vCPUs (AMD EPYC).", "search over packings with the learned potential PET-MAD-S and D3, 12 runs (70 to 150 atoms): 796 to 2,121 s each on 32 vCPUs (AMD EPYC, Intel Xeon).", "rev-vdW-DF2 relaxation in VASP, with the learned potential PET-MAD-S choosing the steps, 13 runs (72 to 150 atoms): 538 to 2,607 s each on 32 vCPUs (AMD EPYC, Intel Xeon).", "rev-vdW-DF2 relaxation in VASP, with the learned potential PET-MAD-S choosing the steps, 3 runs (48 atoms): 1,267 to 5,595 s each on 16 vCPUs (AMD EPYC).", "single points in VASP, in rev-vdW-DF2, optB88-vdW, BEEF-vdW, 4 runs (72 to 150 atoms): 776 to 1,328 s each on 32 vCPUs (AMD EPYC, Intel Xeon).", "single points in VASP, in r²SCAN+rVV10, 5 runs (48 to 150 atoms): 847 to 1,861 s each on 32 vCPUs (AMD EPYC, Intel Xeon).", "single points in VASP, in rev-vdW-DF2, with spin, 3 runs (87 to 150 atoms): 756 to 1,060 s each on 32 vCPUs (AMD EPYC).", "single points in VASP, in rev-vdW-DF2, optB88-vdW, BEEF-vdW (48 atoms): 981 s on 16 vCPUs (AMD EPYC).", "search over packings with the learned potential PET-MAD-S and D3, 6 runs (59 to 87 atoms): 293 to 946 s each on 16 vCPUs (AMD EPYC, Intel Xeon)."]}